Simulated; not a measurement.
{"series": "Wet etching by H₂O₂ with F⁻, as an oxidant, with 3 further water molecules: MH with three M′H₃ groups, one of which leaves", "what_changes": "the elements M and M′", "about": "These values are gathered from the members' own records, and the series may have further members that aren't given here. A pair of members is compared in the methods that have both. The methods disagree on it if two put it in opposite orders, each by more than any stated margin, and it's otherwise too close to tell if one is within that margin. Signs are counted likewise. A percentage is null where the mean size is within the margin. Agreement between methods doesn't show that they're right.", "quantities": [{"quantity": "the free-energy barrier at 25 °C, in kJ/mol, as the largest rise from the separate reactants, their complex or an intermediate", "methods_and_checks": ["Each cluster is a free molecule, whose name gives the bond that breaks after a dash, or as atoms 1 and 2 of its SMILES, and one step's rate isn't a film's etch rate. The functionals' values are def2-TZVPD single points by PySCF 2.15.1, in SMD water unless another continuum is named, on B3LYP-D4's structures, which a learned potential proposed, and with B3LYP-D4's vibrations. Any CCSD(T) is Psi4 1.11's DLPNO, with MP2's correction to the basis limit and ωB97M-V's solvation. The separate reactants are the cluster alone, and the etchant with its waters, each at 1 mol/L but for water, which is pure. Every method's barrier is along the path whose top is the lowest found by ωB97M-V, though it may start from a minimum beside that path, and every method's highest free energy is on that same path, which needn't be the lowest by the other methods. These calculations missed their check against measurements. ωB97M-V's barriers are 13 kJ/mol (17%) off on average for molecules in water, and order 49 of 53 clearly different pairs rightly, but its differences are about as far off as the measured ones are large. Against films' etch rates it's 27 kJ/mol (30%) off for Si, Ge and their compounds, and 44 (54%) too low for metals' oxides. It orders only 24 of 35 clear pairs of films rightly, and wrongly makes nitride faster than silica in dilute HF, and Ge slower than Si in H₂O₂.", "In our oxidations by peroxides, ωB97M-V is on average 14 kJ/mol (about 12% of the barrier) above CCSD(T) at 100 highest saddles whose O–O is over 1.7 Å, by up to 49, but on average level with it at 292 shorter ones. So a barrier with a long O–O is probably too high, and its choice between two mechanisms with unlike O–O lengths is unreliable.", "The products' complex is the lowest oxidised form that was found, which may lie further steps beyond the last saddle.", "The etchant's parts start together, and the cost of bringing them together from a dilute bath is left out."], "members": [{"member": "SiH(SiH₃)₂–SiH₃", "note": "Oxidation in several steps. Its zero leaves out the coming together of F⁻ and H₂O₂ from a dilute bath, whose free energy is −6 kJ/mol by ωB97M-V at 1 mol/L, from three waters round each.", "ωB97M-V": 124.2, "PBE0-D3(BJ)": 109.5, "r²SCAN-D4": 77.0, "LC-ωPBE-D3(BJ)": 154.6, "ωB97M-V in C-PCM": 115.3}, {"member": "SiH(GeH₃)₂–GeH₃", "note": "Oxidation in several steps. Its zero leaves out the coming together of F⁻ and H₂O₂ from a dilute bath, whose free energy is −6 kJ/mol by ωB97M-V at 1 mol/L, from three waters round each.", "ωB97M-V": 127.1, "PBE0-D3(BJ)": 113.2, "r²SCAN-D4": 83.3, "LC-ωPBE-D3(BJ)": 157.2, "ωB97M-V in C-PCM": 107.4}, {"member": "GeH(SiH₃)₂–SiH₃", "note": "Oxidation in several steps. Its zero leaves out the coming together of F⁻ and H₂O₂ from a dilute bath, whose free energy is −6 kJ/mol by ωB97M-V at 1 mol/L, from three waters round each.", "ωB97M-V": 108.7, "PBE0-D3(BJ)": 104.6, "r²SCAN-D4": 73.6, "ωB97M-V in C-PCM": 106.2}, {"member": "GeH(GeH₃)₂–GeH₃", "note": "Oxidation in one step. Its zero leaves out the coming together of F⁻ and H₂O₂ from a dilute bath, whose free energy is −6 kJ/mol by ωB97M-V at 1 mol/L, from three waters round each.", "ωB97M-V": 180.9, "PBE0-D3(BJ)": 167.4, "r²SCAN-D4": 134.7, "LC-ωPBE-D3(BJ)": 209.4, "ωB97M-V in C-PCM": 169.1}]}, {"quantity": "the path's highest free energy above the separate reactants at 25 °C, in kJ/mol", "methods_and_checks": ["Each cluster is a free molecule, whose name gives the bond that breaks after a dash, or as atoms 1 and 2 of its SMILES, and one step's rate isn't a film's etch rate. The functionals' values are def2-TZVPD single points by PySCF 2.15.1, in SMD water unless another continuum is named, on B3LYP-D4's structures, which a learned potential proposed, and with B3LYP-D4's vibrations. Any CCSD(T) is Psi4 1.11's DLPNO, with MP2's correction to the basis limit and ωB97M-V's solvation. The separate reactants are the cluster alone, and the etchant with its waters, each at 1 mol/L but for water, which is pure. Every method's barrier is along the path whose top is the lowest found by ωB97M-V, though it may start from a minimum beside that path, and every method's highest free energy is on that same path, which needn't be the lowest by the other methods. These calculations missed their check against measurements. ωB97M-V's barriers are 13 kJ/mol (17%) off on average for molecules in water, and order 49 of 53 clearly different pairs rightly, but its differences are about as far off as the measured ones are large. Against films' etch rates it's 27 kJ/mol (30%) off for Si, Ge and their compounds, and 44 (54%) too low for metals' oxides. It orders only 24 of 35 clear pairs of films rightly, and wrongly makes nitride faster than silica in dilute HF, and Ge slower than Si in H₂O₂.", "In our oxidations by peroxides, ωB97M-V is on average 14 kJ/mol (about 12% of the barrier) above CCSD(T) at 100 highest saddles whose O–O is over 1.7 Å, by up to 49, but on average level with it at 292 shorter ones. So a barrier with a long O–O is probably too high, and its choice between two mechanisms with unlike O–O lengths is unreliable.", "The products' complex is the lowest oxidised form that was found, which may lie further steps beyond the last saddle.", "The etchant's parts start together, and the cost of bringing them together from a dilute bath is left out."], "members": [{"member": "SiH(SiH₃)₂–SiH₃", "ωB97M-V": 124.2, "PBE0-D3(BJ)": 109.5, "r²SCAN-D4": 77.0, "LC-ωPBE-D3(BJ)": 154.6, "ωB97M-V in C-PCM": 115.3}, {"member": "SiH(GeH₃)₂–GeH₃", "ωB97M-V": 127.1, "PBE0-D3(BJ)": 113.2, "r²SCAN-D4": 83.3, "LC-ωPBE-D3(BJ)": 157.2, "ωB97M-V in C-PCM": 107.4}, {"member": "GeH(SiH₃)₂–SiH₃", "ωB97M-V": 108.7, "PBE0-D3(BJ)": 104.6, "r²SCAN-D4": 73.6, "ωB97M-V in C-PCM": 106.2}, {"member": "GeH(GeH₃)₂–GeH₃", "ωB97M-V": 180.9, "PBE0-D3(BJ)": 167.4, "r²SCAN-D4": 134.7, "LC-ωPBE-D3(BJ)": 209.4, "ωB97M-V in C-PCM": 169.1}]}]}